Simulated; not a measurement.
{"property": "energy of slip along a plane", "host": "ZrB2", "host_structure": "AlB2-type", "slip": "slip by 1/3[1 1 -2 0] on (0 0 0 1)", "series": ["The slip by 1/3[1 1 -2 0] on (0 0 0 1) in AlB2-type crystals", "Slip in AlB2-type ZrB2"], "definition": "It's the generalised stacking-fault energy: the excess over the perfect crystal, for each unit of area, as the crystal above a plane slips on that below. Its highest value is the unstable fault energy, and isn't a dislocation's Peierls barrier. On the straight path the atoms and the cell relax only along the normal. Its second half mirrors its first. On the free path they also relax sideways, at right angles to the vector. No atom relaxes along the vector, and the plane keeps its smallest cell, so a lower route may exist. This slip was chosen for its wide gap and short vector, and needn't be one that the crystal uses. Where the plane has unlike gaps between its layers of atoms, the curve is for one of them, which the structure shows.", "method": "r²SCAN, with plane waves and PAW, in a leaning periodic cell of 18 atoms with no vacuum, and one slip plane in its 21 Å. The learned potential PET-MAD mapped 121 shifts, up to 1.1 Å to either side of the straight path. Its lowest route gave the free path's starts. The plane waves faded out smoothly about a cutoff of 300 eV, with Gaussian smearing of 0.2 eV, and energies are taken to zero width. It was relaxed on 10×10×2 (generalised) k-points, and its energy is on 18×18×2 (generalised). The DFT code's search for lower electronic states ran on each final structure, and included magnetic ones. PBEsol, RPBE and LDA repeated the highest points as single points on r²SCAN's structures, at 300, 300 and 300 eV. The structures were scaled by 0.993 for PBEsol, 1.005 for RPBE and 0.987 for LDA, which brings the pure host to that functional's own volume. There is no spin–orbit coupling, and no vibration or temperature. Neighbours are listed out to 2.23 Å, or to 1.22 times the nearest one's distance if that is more.", "known_errors": "The energy of slip hasn't been checked against measurements. Cells half as long again moved six curves' tops by 0.3% on average. A search on a wider grid, with about four times the points, found no lower unbroken path for any of 20 curves drawn at random.", "geometry_r2SCAN": {"vector_in_the_printed_cells_ang": [-3.167, 0.0, 0.0], "its_length_ang": 3.167, "gap_between_the_atomic_planes_ang": 1.776}, "straight_path": {"highest_energy_mJ_per_m2": {"r2SCAN": 3431, "PBEsol": 3585, "RPBE": 3239, "LDA": 3666}, "agreement": "The methods agree on the sign. They span 427, or 12% of their mean size.", "its_share_of_the_vector": 0.5, "steepest_slope_r2SCAN_GPa": 38.25, "curve_r2SCAN": {"share_of_the_vector": [0.083, 0.167, 0.25, 0.333, 0.417, 0.5], "energy_mJ_per_m2": [426, 1377, 2279, 2916, 3297, 3431], "restoring_stress_GPa": [29.83, 37.66, 28.94, 18.76, 9.4, 0.0], "expansion_along_the_normal_ang": [0.04, 0.15, 0.28, 0.37, 0.43, 0.45], "shortest_distance_across_the_plane_ang": ["Zr–B 2.44", "Zr–B 2.42", "Zr–B 2.45", "Zr–B 2.47", "Zr–B 2.48", "Zr–B 2.49"]}, "at_the_highest_point_r2SCAN": {"on_the_coarser_mesh_mJ_per_m2": 3407, "nearest_inequivalent_atoms": [{"element": "Zr", "height_ang": -4.65, "neighbours_ang": "12 B at 2.552", "bader_charge_e": 1.65}, {"element": "B", "height_ang": -2.87, "neighbours_ang": "3 B at 1.829", "bader_charge_e": -0.87}, {"element": "Zr", "height_ang": -1.16, "neighbours_ang": "2 B at 2.489, 6 B at 2.508", "bader_charge_e": 1.46}, {"element": "B", "height_ang": 1.16, "neighbours_ang": "3 B at 1.829", "bader_charge_e": -0.7}, {"element": "Zr", "height_ang": 2.9, "neighbours_ang": "6 B at 2.525, 6 B at 2.548", "bader_charge_e": 1.69}, {"element": "B", "height_ang": 4.67, "neighbours_ang": "3 B at 1.829", "bader_charge_e": -0.83}], "cell_ang": [[3.167, 0.0, 0.0], [1.584, 2.743, 0.0], [-1.584, 0.0, 21.76]], "atoms_ang": ["B 3.167 1.829 0.850", "B 1.584 0.914 0.850", "Zr 0.000 0.000 2.622", "B 3.167 1.829 4.404", "B 1.584 0.914 4.404", "Zr 0.000 0.000 6.181", "B 3.167 1.829 7.962", "B 1.584 0.914 7.962", "Zr 0.000 0.000 9.679", "B 1.584 1.829 11.994", "B 0.000 0.914 11.994", "Zr 1.584 0.000 13.735", "B 1.584 1.829 15.509", "B 0.000 0.914 15.509", "Zr 1.584 0.000 17.277", "B 1.584 1.829 19.059", "B 0.000 0.914 19.059", "Zr 1.584 0.000 20.838"]}}, "free_path": {"highest_energy_mJ_per_m2": {"r2SCAN": 2971, "PBEsol": 3123, "RPBE": 2821, "LDA": 3192}, "agreement": "The methods agree on the sign. They span 371, or 12% of their mean size.", "its_share_of_the_vector": 0.38, "curve_r2SCAN": {"share_of_the_vector": [0.083, 0.167, 0.25, 0.333, 0.38, 0.417, 0.5, 0.583, 0.667, 0.75, 0.833, 0.917], "energy_mJ_per_m2": [425, 1372, 2271, 2892, 2971, 2953, 2889, 2953, 2892, 2271, 1372, 425], "restoring_stress_GPa": [29.8, 37.48, 28.84, 12.21, 0.46, -2.8, 0.0, 2.8, -12.21, -28.84, -37.48, -29.8], "expansion_along_the_normal_ang": [0.04, 0.15, 0.28, 0.36, 0.37, 0.36, 0.35, 0.36, 0.36, 0.28, 0.15, 0.04], "move_to_the_side_ang": [0.0, 0.0, 0.0, -0.38, -0.67, -0.8, -0.91, -0.8, -0.38, 0.0, 0.0, 0.0], "shortest_distance_across_the_plane_ang": ["Zr–B 2.44", "Zr–B 2.42", "Zr–B 2.45", "Zr–B 2.39", "Zr–B 2.35", "Zr–B 2.32", "Zr–B 2.30", "Zr–B 2.32", "Zr–B 2.39", "Zr–B 2.45", "Zr–B 2.42", "Zr–B 2.44"]}, "at_the_highest_point_r2SCAN": {"on_the_coarser_mesh_mJ_per_m2": 2948, "nearest_inequivalent_atoms": [{"element": "B", "height_ang": -2.88, "neighbours_ang": "3 B at 1.829", "bader_charge_e": -0.86}, {"element": "Zr", "height_ang": -1.15, "neighbours_ang": "1 B at 2.346, 1 B at 2.512, 2 B at 2.517, 2 B at 2.522, 1 B at 2.528, 1 B at 2.682, 1 B at 2.689", "bader_charge_e": 1.49}, {"element": "B", "height_ang": 0.97, "neighbours_ang": "2 B at 1.836, 1 B at 1.841", "bader_charge_e": -0.6}, {"element": "B", "height_ang": 1.15, "neighbours_ang": "2 B at 1.836, 1 B at 1.841", "bader_charge_e": -0.86}, {"element": "Zr", "height_ang": 2.8, "neighbours_ang": "2 B at 2.458, 1 B at 2.469, 3 B at 2.550, 3 B at 2.557, 1 B at 2.581, 2 B at 2.595", "bader_charge_e": 1.69}, {"element": "B", "height_ang": 4.58, "neighbours_ang": "3 B at 1.829", "bader_charge_e": -0.83}], "cell_ang": [[3.167, 0.0, 0.0], [1.584, 2.743, 0.0], [-1.204, 0.671, 21.675]], "atoms_ang": ["B 3.167 1.798 0.962", "B 1.584 0.884 0.961", "Zr 1.584 2.712 2.735", "B 3.167 1.798 4.513", "B 1.584 0.884 4.516", "Zr 1.584 2.712 6.289", "B 3.167 1.800 8.062", "B 1.584 0.885 8.074", "Zr 1.584 2.709 9.802", "B 1.964 2.479 12.105", "B 0.380 1.568 11.918", "Zr 1.964 0.641 13.753", "B 1.964 2.470 15.541", "B 0.380 1.556 15.529", "Zr 1.964 0.641 17.304", "B 1.964 2.470 19.087", "B 0.380 1.555 19.083", "Zr 1.964 0.641 20.862"]}}, "perfect_crystal_r2SCAN": {"space_group": "P6/mmm (191)", "unstrained_cell_to_which_the_indices_refer": {"a_ang": 3.167, "b_ang": 3.167, "c_ang": 3.551, "alpha": 90.0, "beta": 90.0, "gamma": 120.0}, "bulk_modulus_at_fixed_shape_and_sites_GPa": 243, "atoms": [{"element": "B", "neighbours_ang": "3 B at 1.829", "bader_charge_e": -0.82}, {"element": "Zr", "neighbours_ang": "12 B at 2.549", "bader_charge_e": 1.65}]}, "run_times": ["r²SCAN relaxation of the perfect crystal, in the DFT code (3 atoms): 14 s on 8 vCPUs (AMD EPYC).", "a search of paths of slip on the learned potential PET-MAD (12 atoms): 30 s on 16 vCPUs (Intel Xeon).", "r²SCAN single points of the perfect crystal, in the DFT code (18 atoms): 43 s on 8 vCPUs (AMD EPYC).", "r²SCAN relaxations and single points along a slip, in the DFT code, 4 runs (18 atoms): 61 to 905 s each on 16 vCPUs (AMD EPYC).", "PBEsol search for the perfect crystal's volume, in the DFT code (3 atoms): 6 s on 8 vCPUs (AMD EPYC).", "PBEsol single points on r²SCAN's structures, in the DFT code (18 atoms): 67 s on 16 vCPUs (AMD EPYC).", "RPBE search for the perfect crystal's volume, in the DFT code (3 atoms): 6 s on 8 vCPUs (AMD EPYC).", "RPBE single points on r²SCAN's structures, in the DFT code (18 atoms): 51 s on 16 vCPUs (AMD EPYC).", "LDA search for the perfect crystal's volume, in the DFT code (3 atoms): 5 s on 8 vCPUs (AMD EPYC).", "LDA single points on r²SCAN's structures, in the DFT code (18 atoms): 40 s on 16 vCPUs (AMD EPYC)."]}